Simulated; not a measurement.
{"material": "Fddd Sc₂Se₃(001) on Ia-3 Dy₂O₃(110)", "family": "junctions of semiconductors and insulators", "design": {"substrate": "Dy2O3", "film": "Sc2Se3", "fit": 1}, "method": "One abrupt interface between two stoichiometric slabs in vacuum, at 0 K, with the film strained to the substrate. Indices are on the axes of each space group's standard setting. Each crystal was relaxed beforehand in r²SCAN+rVV10 in VASP. The learned potential PET-MAD ranked its faces and endings, and with D3 chose the arrangement, and but for magnetic metals and some other magnets set the film's thinning and inner displacements and each slab's far face, which DFT holds as they are. r²SCAN+rVV10 in our DFT code (PAW, 480 eV, dipole correction) relaxed up to 6 Å on each side of the interface, and the same atoms of each slab alone, for up to three pairs of endings. The values are those of the pair with the highest work of separation less the cost of its two cuts, which is the potential's less what the bare slabs gain in DFT. Band edges are those of the unstrained bulk crystals in HSE06, plus any spin–orbit shift from r²SCAN in VASP, lined up by the atoms' potentials in each slab's middle, and followed to the interface along any field there.", "check_against_measurements": {"summary": "The valence offsets were compared with published measurements on 103 pairs, whatever face was measured, and the conduction offsets on 40, many of them derived from measured gaps. They were 0.91 and 0.93 eV off (root mean square). Half of the valence offsets were within 0.38 eV, but 19 missed by over 1 eV, and the worst by 3.9 eV. Sorted afterwards, those with a face that is said to be made neutral by a partly filled plane, or with a warning of a field, did no better than predicting no change, and those with a gap of over 6 eV were about 1.2 eV off. The work and the dipole are unchecked. About a fifth of the library was added after this comparison: most of its magnets, ordered alloys and semimetals, every crystal of over 24 atoms, and those with Pr, Nd or a noble gas.", "properties": {"valence offset": {"bar": "missed, with a mean error in a change of 0.92 eV, against a bar of 0.35 and 1.76 for predicting no change", "least_change_taken_as_resolved": "0.95 eV"}, "conduction offset": {"bar": "missed, with a mean error in a change of 0.70 eV, against a bar of 0.35 and 1.42 for predicting no change", "least_change_taken_as_resolved": "0.95 eV"}}}, "known_limit": "Where our DFT code holds a lanthanide's 4f shell in the core, it uses pslibrary's PAW files with an added f projector. That projector was set by agreement with VASP, so a repeat in VASP isn't wholly independent. Our DFT code often warns that a k-mesh, which is shifted off Γ, lacks the crystal's symmetry. For 107 bulk crystals with that warning, the HSE06 gaps were within 0.1 eV of VASP's. Its effect on the slabs is untested.", "warnings": ["The 4f electrons of Dy are held in the core, as for a trivalent atom, by pslibrary's PAW files with an added f projector that was set by agreement with VASP.", "Only those faces of Dy₂O₃ that have small cells were tried, so it may have one of lower energy.", "Nothing tests how far the two crystals would react in time, or whether this interface could be grown. Other faces, endings or oxygen contents can give very different values."], "substrate": {"formula": "Dy2O3", "space_group": "Ia-3", "lattice_lengths_A": [10.57, 10.57, 10.57], "face": "(110)", "cells_in_the_ending": 1, "outer_planes_before_relaxing": "Dy₃O₃, DyO₃ at 0.4 Å, DyO₃ at 1.9 Å, Dy₃O₂ at 2.2 Å", "on_the_relaxed_bare_face": "each element's outermost atom lies at a depth of 0.0 Å for O and 0.0 Å for Dy", "hse06_gap_eV": 5.49, "r2scan_rvv10_gap_without_spin_orbit_coupling_eV": 4.43, "spin_orbit_coupling_included": true, "bare_ionisation_energy_eV": 5.86, "bare_electron_affinity_eV": 0.37}, "film": {"formula": "Sc2Se3", "space_group": "Fddd", "lattice_lengths_A": [7.689, 10.84, 23.003], "face": "(001)", "cells_in_the_ending": 1, "outer_planes_before_relaxing": "ScSe₂, Sc₂Se₂ at 1.9 Å", "on_the_relaxed_bare_face": "each element's outermost atom lies at a depth of 0.0 Å for Se and 0.4 Å for Sc", "note": "The lattice lengths are the unstrained crystal's, and the bare levels the strained film's.", "hse06_gap_eV": 1.25, "r2scan_rvv10_gap_without_spin_orbit_coupling_eV": 0.9, "spin_orbit_coupling_included": true, "bare_ionisation_energy_eV": 5.36, "bare_electron_affinity_eV": 4.11}, "fit": "4 cells of Sc₂Se₃(001) on 2 of Dy₂O₃(110), with [010] along [001], in 158.0 Å² and 360 atoms; the film is strained by −2.5% and −2.8% in the plane and +1.5% along its normal", "values": {"valence_offset_eV": 2.37, "conduction_offset_eV": -1.87, "work_of_separation_J_per_m2": 1.19, "shortest_distance_across_A": 1.98, "interface_dipole_eV": 1.87, "alignment": "straddling (type I), with the lower conduction edge in Sc₂Se₃ and the higher valence edge in Sc₂Se₃"}, "standard_errors": {}, "definitions": {"valence_offset_eV": "The film's valence edge less the substrate's.", "conduction_offset_eV": "The film's conduction edge less the substrate's.", "work_of_separation_J_per_m2": "The energy to part the interface into two relaxed slabs, with the film still strained.", "shortest_distance_across_A": "The shortest distance between an atom of the substrate and one of the film.", "interface_dipole_eV": "How far joining raises the film's levels against the substrate's, from where a common vacuum level puts them."}, "search": ["the learned potential PET-MAD, with D3's dispersion, relaxed 32 placings of 2 pairs of endings, and has a work of separation of 1.26 J/m² for this one", "Dy₂O₃ ends, before relaxing and in one cell of its face, in Dy₃O₃, DyO₃ at 0.4 Å, DyO₃ at 1.9 Å, Dy₃O₂ at 2.2 Å", "Sc₂Se₃ ends, before relaxing and in one cell of its face, in ScSe₂, Sc₂Se₂ at 1.9 Å", "the potential has no spin, and was given Y in place of Dy"], "other_endings": ["in the same DFT with Dy₂O₃ ending in DyO₃, Dy₃O₂ at 0.4 Å, O at 0.6 Å, Dy₃O₃ at 2.1 Å, which ranks 0.11 J/m² behind: valence offset +2.21 eV, conduction offset −2.03 eV, dipole +1.51 eV and work of separation 1.08 J/m², with a bare ionisation energy of 6.06 eV for Dy₂O₃ and Sc–O nearest across (its joined cell's furthest atom, of O, moved 0.80 Å)"], "bonding": "shortest distance across 1.98 Å (Sc–O, the film's atom first); contacts within 1.17 times their covalent radii and 0.7 Å of both atoms' shortest: Sc–O 3.8 per nm² at 1.98–2.15 Å, Se–Dy 10.1 per nm² at 2.92–3.49 Å", "structure": {"cell_A": [[6.102, 8.63, 0.0], [-12.205, 8.63, 0.0], [0.0, 0.0, 53.76]], "symbols": "O Dy O O Dy Dy O O Dy O Dy O O O Dy Dy O O O Dy O Dy O O Dy Dy O O Dy O Dy O O O Dy Dy O O O Dy O Dy O O Dy Dy O O Dy O Dy O O O Dy Dy O O O Dy O Dy O O Dy Dy O O Dy O Dy O O O Dy Dy O O O Dy O Dy O O Dy Dy O O Dy O Dy O O O Dy Dy O O O Dy O Dy O O Dy Dy O O Dy O Dy O O O Dy Dy O O O Dy O Dy O O Dy Dy O O Dy O Dy O O O Dy Dy O O O Dy O Dy O O Dy Dy O O Dy O Dy O O O Dy Dy O O O Dy O Dy O O Dy Dy O O Dy O Dy O O O Dy Dy O O O Dy O Dy O O Dy Dy O O Dy O Dy O O O Dy Dy O O O Dy Sc Se Se Sc Se Se Sc Se Se Sc Sc Se Se Sc Se Se Sc Se Se Sc Sc Se Se Sc Se Se Sc Se Se Sc Sc Se Se Sc Se Se Sc Se Se Sc Sc Se Se Sc Se Se Sc Se Se Sc Sc Se Se Sc Se Se Sc Se Se Sc Sc Se Se Sc Se Se Sc Se Se Sc Sc Se Se Sc Se Se Sc Se Se Sc Sc Se Se Sc Se Se Sc Se Se Sc Sc Se Se Sc Se Se Sc Se Se Sc Sc Se Se Sc Se Se Sc Se Se Sc Sc Se Se Sc Se Se Sc Se Se Sc Sc Se Se Sc Se Se Sc Se Se Sc Sc Se Se Sc Se Se Sc Se Se Sc Sc Se Se Sc Se Se Sc Se Se Sc Sc Se Se Sc Se Se Sc Se Se Sc", "substrate_atoms": 200, "positions_from_the_learned_potential_A": [[0.85, 4.25, 6.55], [-7.9, 8.84, 6.74], [-8.38, 10.96, 6.62], [-5.56, 14.55, 6.77], [1.54, 2.22, 6.92], [4.6, 6.52, 6.95], [2.44, 6.97, 6.81], [-3.71, 10.58, 7.12], [-1.24, 4.16, 7.1], [-9.94, 8.65, 7.16], [1.72, 5.34, 8.27], [5.24, 7.82, 8.5], [-6.96, 9.44, 8.57], [-8.17, 13.85, 8.54], [-7.8, 11.62, 8.66], [-1.71, 7.25, 8.58], [-5.61, 12.01, 8.8], [2.08, 3.1, 8.84], [-0.47, 5.39, 8.8], [-4.74, 9.89, 8.91], [-0.73, 8.53, 10.22], [4.37, 6.62, 10.34], [2.05, 6.43, 10.29], [-0.46, 2.31, 10.48], [-1.51, 4.32, 10.56], [-7.63, 8.63, 10.57], [-5.63, 14.96, 10.62], [-8.16, 10.84, 10.78], [-10.47, 10.65, 10.78], [-5.36, 8.7, 10.88], [-1.33, 7.41, 12.18], [-5.63, 11.86, 12.26], [-8.16, 14.2, 12.27], [-0.47, 5.25, 12.34], [1.72, 5.67, 12.42], [-4.38, 9.99, 12.42], [2.05, 3.46, 12.5], [0.85, 7.83, 12.58], [-11.35, 9.44, 12.59], [-7.82, 12.01, 12.66], [3.9, 8.62, 13.97], [-4.77, 13.08, 14.05], [-2.32, 6.71, 14.06], [-8.43, 10.47, 14.2], [4.58, 6.47, 14.29], [1.53, 2.16, 14.29], [-0.73, 2.48, 14.38], [2.32, 6.24, 14.52], [1.72, 8.49, 14.53], [-6.95, 12.95, 14.61], [-4.38, 9.57, 15.92], [2.2, 3.51, 15.99], [-0.85, 5.11, 16.0], [-11.21, 9.49, 16.08], [-1.72, 7.27, 16.16], [-7.82, 11.59, 16.16], [0.47, 7.7, 16.24], [5.11, 7.37, 16.31], [-6.58, 9.72, 16.32], [1.33, 5.53, 16.4], [-6.83, 12.86, 17.71], [1.33, 2.3, 17.79], [-4.05, 10.74, 17.8], [2.58, 6.61, 17.94], [-7.63, 8.63, 18.03], [-1.53, 4.32, 18.03], [-8.68, 10.65, 18.12], [-2.05, 6.52, 18.26], [-7.43, 14.96, 18.27], [0.73, 4.4, 18.35], [-7.47, 11.73, 19.66], [0.46, 7.58, 19.8], [-11.18, 9.88, 19.77], [-6.58, 9.55, 19.81], [-4.41, 9.98, 19.88], [1.73, 5.67, 19.89], [5.13, 7.79, 19.92], [-5.27, 12.14, 20.05], [-8.33, 13.76, 19.99], [-1.75, 7.7, 20.13], [1.02, 4.26, 21.48], [-7.79, 8.75, 21.55], [-8.43, 10.96, 21.55], [-5.36, 14.84, 21.72], [-10.64, 10.75, 21.8], [4.55, 6.48, 21.75], [2.31, 6.84, 21.9], [-3.8, 10.51, 22.03], [-1.31, 4.21, 21.96], [-10.0, 8.6, 22.19], [1.79, 5.24, 23.34], [5.19, 7.95, 23.24], [-6.73, 9.53, 23.26], [-8.2, 13.5, 23.03], [-7.73, 11.55, 23.62], [-1.65, 7.25, 23.6], [-5.46, 12.08, 23.77], [-10.11, 11.48, 23.97], [-0.4, 5.52, 23.5], [-4.76, 9.82, 23.83], [-2.2, 12.88, 6.55], [1.26, 8.84, 6.74], [0.77, 10.96, 6.62], [-2.51, 5.92, 6.77], [-1.51, 10.85, 6.92], [-4.55, 6.52, 6.95], [-6.71, 6.97, 6.81], [-0.66, 1.95, 7.12], [-4.29, 12.79, 7.1], [-0.79, 8.65, 7.16], [-7.43, 5.34, 8.27], [-3.91, 7.82, 8.5], [2.19, 9.44, 8.57], [-5.12, 5.22, 8.54], [1.35, 11.62, 8.66], [-4.76, 15.88, 8.58], [-2.56, 3.38, 8.8], [-0.97, 11.73, 8.84], [-3.52, 14.02, 8.8], [-1.69, 1.25, 8.91], [-9.89, 8.53, 10.22], [-4.78, 6.62, 10.34], [-7.1, 6.43, 10.29], [-3.51, 10.94, 10.48], [-4.56, 12.95, 10.56], [1.52, 8.63, 10.57], [-2.58, 6.33, 10.62], [1.0, 10.84, 10.78], [-1.32, 10.65, 10.78], [3.79, 8.7, 10.88], [-10.48, 7.41, 12.18], [-2.58, 3.23, 12.26], [-5.11, 5.57, 12.27], [-3.53, 13.88, 12.34], [-7.43, 5.67, 12.42], [-1.33, 1.36, 12.42], [-1.0, 12.09, 12.5], [-8.3, 7.83, 12.58], [-2.2, 9.44, 12.59], [-4.77, 3.38, 12.66], [-5.25, 8.62, 13.97], [-1.72, 4.45, 14.05], [-5.38, 15.34, 14.06], [0.73, 10.47, 14.2], [-4.58, 6.47, 14.29], [-1.53, 10.79, 14.29], [-3.78, 11.11, 14.38], [-6.83, 6.24, 14.52], [-7.43, 8.49, 14.53], [-3.9, 4.32, 14.61], [-1.33, 0.94, 15.92], [-0.85, 12.14, 15.99], [-3.9, 13.74, 16.0], [-2.05, 9.49, 16.08], [-4.77, 15.9, 16.16], [1.33, 11.59, 16.16], [-8.68, 7.7, 16.24], [-4.05, 7.37, 16.31], [2.58, 9.72, 16.32], [-1.72, 14.16, 16.4], [-3.78, 4.23, 17.71], [-1.72, 10.93, 17.79], [-1.0, 2.11, 17.8], [-6.58, 6.61, 17.94], [1.53, 8.63, 18.03], [-4.58, 12.95, 18.03], [0.47, 10.65, 18.12], [-5.11, 15.15, 18.26], [-4.38, 6.33, 18.27], [-2.32, 13.03, 18.35], [-4.35, 3.09, 19.7], [-8.68, 7.53, 19.74], [-2.07, 9.88, 19.75], [2.58, 9.55, 19.89], [-1.31, 1.36, 19.89], [-7.44, 5.66, 19.91], [-4.08, 7.77, 20.0], [-2.15, 3.53, 20.0], [-5.25, 5.11, 20.11], [-4.77, 16.32, 20.11], [-2.28, 13.0, 21.49], [1.29, 8.76, 21.59], [0.71, 10.97, 21.55], [-2.38, 6.23, 21.73], [-1.55, 10.82, 21.79], [-4.62, 6.47, 21.8], [-6.87, 6.73, 21.92], [-0.65, 1.95, 22.01], [-4.43, 12.84, 21.98], [-0.9, 8.64, 22.18], [-1.45, 13.87, 23.48], [-4.0, 7.64, 23.72], [1.98, 9.35, 23.91], [-5.09, 5.29, 23.66], [1.23, 11.7, 23.63], [-4.92, 16.03, 23.59], [-2.84, 3.13, 22.98], [-1.0, 11.8, 23.61], [-3.72, 13.97, 23.88], [4.26, 9.87, 23.69], [-1.44, 8.07, 46.82], [0.03, 10.12, 47.21], [-2.9, 6.01, 47.2], [-1.44, 11.31, 45.29], [-3.03, 9.18, 45.14], [0.16, 6.95, 45.15], [1.61, 9.15, 45.3], [-2.96, 5.9, 43.32], [0.09, 10.23, 43.32], [-1.43, 8.07, 43.23], [-1.43, 4.83, 41.36], [0.09, 7.01, 41.33], [-2.96, 9.13, 41.34], [-4.48, 10.22, 39.42], [0.1, 10.22, 39.41], [-2.96, 5.91, 39.41], [-1.43, 8.07, 39.4], [-2.98, 9.14, 37.49], [0.11, 7.0, 37.49], [-1.43, 4.83, 37.47], [-4.48, 3.75, 35.52], [-2.94, 5.92, 35.5], [0.08, 10.22, 35.5], [-4.48, 6.99, 33.59], [0.09, 6.99, 33.58], [-2.95, 9.14, 33.58], [-1.43, 4.83, 33.57], [0.09, 10.21, 31.66], [-2.96, 5.93, 31.66], [-4.48, 3.75, 31.63], [-4.48, 6.96, 29.61], [-2.91, 9.1, 29.73], [0.07, 6.98, 29.72], [-1.44, 8.08, 27.75], [-2.98, 5.91, 27.49], [0.14, 10.19, 27.8], [1.63, 5.91, 27.86], [0.17, 7.02, 25.93], [-2.73, 9.32, 25.85], [-4.63, 6.51, 25.31], [-7.54, 12.38, 46.82], [-6.08, 14.44, 47.21], [-9.0, 10.32, 47.2], [4.67, 6.99, 45.29], [3.08, 4.87, 45.14], [-5.95, 11.27, 45.15], [-4.49, 13.46, 45.3], [-9.06, 10.22, 43.32], [-6.01, 14.55, 43.32], [-7.54, 12.38, 43.23], [-7.54, 9.14, 41.36], [-6.01, 11.32, 41.33], [3.14, 4.81, 41.34], [1.62, 5.91, 39.42], [-6.01, 14.54, 39.41], [-9.06, 10.22, 39.41], [-7.54, 12.38, 39.4], [3.13, 4.82, 37.49], [-5.99, 11.31, 37.49], [-7.53, 9.14, 37.47], [-10.58, 8.07, 35.52], [-9.04, 10.23, 35.5], [-6.03, 14.53, 35.5], [1.62, 2.67, 33.59], [-6.01, 11.3, 33.58], [3.15, 4.83, 33.58], [-7.53, 9.14, 33.57], [-6.01, 14.52, 31.66], [-9.06, 10.24, 31.66], [-10.59, 8.07, 31.63], [1.6, 2.68, 29.73], [3.18, 4.85, 29.77], [-5.98, 11.28, 29.73], [-7.53, 12.4, 27.88], [-9.07, 10.25, 27.85], [-5.93, 14.47, 27.45], [-4.4, 10.15, 27.81], [-6.22, 10.95, 26.18], [3.21, 4.91, 26.01], [1.71, 2.72, 25.9], [-7.54, 5.91, 46.82], [-6.08, 7.97, 47.21], [-2.9, 12.48, 47.2], [-7.54, 9.15, 45.29], [-9.13, 7.02, 45.14], [-5.95, 4.8, 45.15], [-4.49, 6.99, 45.3], [-2.96, 12.38, 43.32], [-6.01, 8.07, 43.32], [-7.54, 5.91, 43.23], [-1.43, 11.3, 41.36], [-6.01, 4.85, 41.33], [-9.06, 6.97, 41.34], [-10.59, 8.06, 39.42], [-6.01, 8.06, 39.41], [-2.96, 12.38, 39.41], [-7.54, 5.91, 39.4], [-9.08, 6.98, 37.49], [-5.99, 4.84, 37.49], [-1.43, 11.3, 37.47], [-4.48, 10.23, 35.52], [-2.94, 12.39, 35.5], [-6.03, 8.06, 35.5], [-4.48, 13.46, 33.59], [-6.01, 4.83, 33.58], [-9.06, 6.99, 33.58], [-1.43, 11.3, 33.57], [-6.01, 8.05, 31.66], [-2.96, 12.4, 31.66], [-4.48, 10.22, 31.63], [-4.48, 13.45, 29.61], [-9.07, 7.0, 29.69], [-6.04, 4.85, 29.75], [-7.6, 5.98, 27.75], [-3.05, 12.41, 27.61], [-5.84, 7.91, 27.53], [-4.49, 3.76, 27.91], [-6.22, 4.57, 26.15], [-8.88, 7.3, 25.81], [-4.63, 13.05, 25.42], [-1.44, 1.6, 46.82], [0.03, 3.65, 47.21], [3.2, 8.16, 47.2], [-1.44, 4.83, 45.29], [-3.03, 2.71, 45.14], [0.16, 0.48, 45.15], [1.61, 2.67, 45.3], [3.15, 8.06, 43.32], [0.09, 3.76, 43.32], [-1.43, 1.59, 43.23], [4.67, 6.99, 41.36], [0.09, 0.53, 41.33], [-2.96, 2.65, 41.34], [-4.48, 3.75, 39.42], [0.1, 3.75, 39.41], [3.14, 8.07, 39.41], [-1.43, 1.59, 39.4], [-2.98, 2.67, 37.49], [0.11, 0.52, 37.49], [4.67, 6.99, 37.47], [1.62, 5.91, 35.52], [3.16, 8.08, 35.5], [0.08, 3.74, 35.5], [1.62, 9.15, 33.59], [0.09, 0.51, 33.58], [-2.95, 2.67, 33.58], [4.67, 6.99, 33.57], [0.09, 3.73, 31.66], [3.15, 8.08, 31.66], [1.62, 5.91, 31.63], [1.63, 9.13, 29.73], [-2.91, 2.67, 29.77], [0.11, 0.46, 29.67], [-1.42, 1.6, 27.86], [3.22, 8.05, 27.77], [0.07, 3.77, 27.77], [-10.53, 8.04, 27.69], [0.11, 0.61, 25.83], [-2.92, 2.73, 26.01], [1.69, 9.11, 25.89]], "relaxed_positions_A": [[0.85, 4.25, 6.55], [-7.9, 8.84, 6.74], [-8.38, 10.96, 6.62], [-5.56, 14.55, 6.77], [1.54, 2.22, 6.92], [4.6, 6.52, 6.95], [2.44, 6.97, 6.81], [-3.71, 10.58, 7.12], [-1.24, 4.16, 7.1], [-9.94, 8.65, 7.16], [1.72, 5.34, 8.27], [5.24, 7.82, 8.5], [-6.96, 9.44, 8.57], [-8.17, 13.85, 8.54], [-7.8, 11.62, 8.66], [-1.71, 7.25, 8.58], [-5.61, 12.01, 8.8], [2.08, 3.1, 8.84], [-0.47, 5.39, 8.8], [-4.74, 9.89, 8.91], [-0.73, 8.53, 10.22], [4.37, 6.62, 10.34], [2.05, 6.43, 10.29], [-0.46, 2.31, 10.48], [-1.51, 4.32, 10.56], [-7.63, 8.63, 10.57], [-5.63, 14.96, 10.62], [-8.16, 10.84, 10.78], [-10.47, 10.65, 10.78], [-5.36, 8.7, 10.88], [-1.33, 7.41, 12.18], [-5.63, 11.86, 12.26], [-8.16, 14.2, 12.27], [-0.47, 5.25, 12.34], [1.72, 5.67, 12.42], [-4.38, 9.99, 12.42], [2.05, 3.46, 12.5], [0.85, 7.83, 12.58], [-11.35, 9.44, 12.59], [-7.82, 12.01, 12.66], [3.9, 8.62, 13.97], [-4.77, 13.08, 14.05], [-2.32, 6.71, 14.06], [-8.43, 10.47, 14.2], [4.58, 6.47, 14.29], [1.53, 2.16, 14.29], [-0.73, 2.48, 14.38], [2.32, 6.24, 14.52], [1.72, 8.49, 14.53], [-6.95, 12.95, 14.61], [-4.38, 9.57, 15.92], [2.2, 3.51, 15.99], [-0.85, 5.11, 16.0], [-11.21, 9.49, 16.08], [-1.72, 7.27, 16.16], [-7.82, 11.59, 16.16], [0.47, 7.7, 16.24], [5.11, 7.37, 16.31], [-6.58, 9.72, 16.32], [1.33, 5.53, 16.4], [-6.83, 12.86, 17.71], [1.33, 2.3, 17.79], [-4.05, 10.74, 17.8], [2.58, 6.61, 17.94], [-7.63, 8.63, 18.03], [-1.53, 4.32, 18.03], [-8.68, 10.65, 18.12], [-2.05, 6.52, 18.26], [-7.43, 14.96, 18.27], [0.73, 4.4, 18.35], [-7.47, 11.73, 19.66], [0.47, 7.58, 19.79], [-11.18, 9.89, 19.76], [-6.59, 9.55, 19.79], [-4.41, 9.99, 19.88], [1.73, 5.68, 19.89], [5.13, 7.79, 19.9], [-5.28, 12.14, 20.04], [-8.34, 13.76, 19.97], [-1.76, 7.71, 20.13], [1.03, 4.26, 21.47], [-7.8, 8.75, 21.52], [-8.42, 10.95, 21.54], [-5.36, 14.84, 21.7], [-10.64, 10.76, 21.8], [4.55, 6.48, 21.73], [2.31, 6.84, 21.88], [-3.8, 10.53, 22.0], [-1.32, 4.22, 21.94], [-10.0, 8.59, 22.17], [1.79, 5.23, 23.33], [5.2, 7.97, 23.19], [-6.71, 9.52, 23.22], [-8.2, 13.48, 22.98], [-7.73, 11.54, 23.61], [-1.66, 7.25, 23.58], [-5.47, 12.08, 23.74], [-10.12, 11.49, 23.95], [-0.41, 5.51, 23.47], [-4.75, 9.83, 23.82], [-2.2, 12.88, 6.55], [1.26, 8.84, 6.74], [0.77, 10.96, 6.62], [-2.51, 5.92, 6.77], [-1.51, 10.85, 6.92], [-4.55, 6.52, 6.95], [-6.71, 6.97, 6.81], [-0.66, 1.95, 7.12], [-4.29, 12.79, 7.1], [-0.79, 8.65, 7.16], [-7.43, 5.34, 8.27], [-3.91, 7.82, 8.5], [2.19, 9.44, 8.57], [-5.12, 5.22, 8.54], [1.35, 11.62, 8.66], [-4.76, 15.88, 8.58], [-2.56, 3.38, 8.8], [-0.97, 11.73, 8.84], [-3.52, 14.02, 8.8], [-1.69, 1.25, 8.91], [-9.89, 8.53, 10.22], [-4.78, 6.62, 10.34], [-7.1, 6.43, 10.29], [-3.51, 10.94, 10.48], [-4.56, 12.95, 10.56], [1.52, 8.63, 10.57], [-2.58, 6.33, 10.62], [1.0, 10.84, 10.78], [-1.32, 10.65, 10.78], [3.79, 8.7, 10.88], [-10.48, 7.41, 12.18], [-2.58, 3.23, 12.26], [-5.11, 5.57, 12.27], [-3.53, 13.88, 12.34], [-7.43, 5.67, 12.42], [-1.33, 1.36, 12.42], [-1.0, 12.09, 12.5], [-8.3, 7.83, 12.58], [-2.2, 9.44, 12.59], [-4.77, 3.38, 12.66], [-5.25, 8.62, 13.97], [-1.72, 4.45, 14.05], [-5.38, 15.34, 14.06], [0.73, 10.47, 14.2], [-4.58, 6.47, 14.29], [-1.53, 10.79, 14.29], [-3.78, 11.11, 14.38], [-6.83, 6.24, 14.52], [-7.43, 8.49, 14.53], [-3.9, 4.32, 14.61], [-1.33, 0.94, 15.92], [-0.85, 12.14, 15.99], [-3.9, 13.74, 16.0], [-2.05, 9.49, 16.08], [-4.77, 15.9, 16.16], [1.33, 11.59, 16.16], [-8.68, 7.7, 16.24], [-4.05, 7.37, 16.31], [2.58, 9.72, 16.32], [-1.72, 14.16, 16.4], [-3.78, 4.23, 17.71], [-1.72, 10.93, 17.79], [-1.0, 2.11, 17.8], [-6.58, 6.61, 17.94], [1.53, 8.63, 18.03], [-4.58, 12.95, 18.03], [0.47, 10.65, 18.12], [-5.11, 15.15, 18.26], [-4.38, 6.33, 18.27], [-2.32, 13.03, 18.35], [-4.35, 3.09, 19.7], [-8.68, 7.53, 19.72], [-2.08, 9.87, 19.73], [2.58, 9.55, 19.88], [-1.31, 1.36, 19.9], [-7.44, 5.67, 19.9], [-4.08, 7.78, 19.98], [-2.16, 3.53, 19.98], [-5.25, 5.11, 20.09], [-4.78, 16.32, 20.12], [-2.27, 13.0, 21.48], [1.28, 8.77, 21.59], [0.7, 10.97, 21.54], [-2.39, 6.24, 21.71], [-1.55, 10.83, 21.77], [-4.64, 6.47, 21.8], [-6.88, 6.73, 21.89], [-0.65, 1.96, 21.98], [-4.43, 12.84, 21.97], [-0.9, 8.64, 22.16], [-1.46, 13.87, 23.46], [-4.01, 7.65, 23.68], [1.98, 9.35, 23.88], [-5.1, 5.29, 23.63], [1.22, 11.7, 23.63], [-4.92, 16.01, 23.57], [-2.85, 3.11, 22.92], [-1.01, 11.79, 23.59], [-3.72, 13.98, 23.84], [4.26, 9.88, 23.67], [-1.42, 8.06, 46.82], [0.04, 10.11, 47.21], [-2.88, 5.99, 47.2], [-1.42, 11.29, 45.3], [-3.01, 9.17, 45.15], [0.17, 6.94, 45.15], [1.63, 9.13, 45.3], [-2.94, 5.89, 43.32], [0.11, 10.22, 43.32], [-1.42, 8.05, 43.23], [-1.42, 4.82, 41.36], [0.11, 6.99, 41.33], [-2.94, 9.11, 41.34], [-4.47, 10.21, 39.42], [0.11, 10.21, 39.41], [-2.94, 5.9, 39.41], [-1.42, 8.05, 39.4], [-2.96, 9.13, 37.49], [0.13, 6.98, 37.49], [-1.42, 4.82, 37.47], [-4.47, 3.74, 35.52], [-2.93, 5.91, 35.5], [0.09, 10.2, 35.5], [-4.47, 6.98, 33.59], [0.11, 6.97, 33.58], [-2.94, 9.13, 33.58], [-1.42, 4.82, 33.57], [0.11, 10.19, 31.66], [-2.94, 5.91, 31.66], [-4.47, 3.74, 31.63], [-4.46, 6.95, 29.62], [-2.9, 9.09, 29.71], [0.09, 6.96, 29.71], [-1.41, 8.04, 27.73], [-2.98, 5.9, 27.48], [0.15, 10.18, 27.77], [1.65, 5.91, 27.84], [0.21, 7.01, 25.89], [-2.74, 9.25, 25.84], [-4.62, 6.54, 25.31], [-7.52, 12.37, 46.82], [-6.06, 14.43, 47.21], [-8.98, 10.31, 47.2], [4.68, 6.98, 45.3], [3.09, 4.86, 45.15], [-5.93, 11.26, 45.15], [-4.47, 13.45, 45.3], [-9.04, 10.21, 43.32], [-5.99, 14.53, 43.32], [-7.52, 12.37, 43.23], [-7.52, 9.13, 41.36], [-5.99, 11.31, 41.33], [3.16, 4.8, 41.34], [1.63, 5.89, 39.42], [-5.99, 14.52, 39.41], [-9.05, 10.21, 39.41], [-7.52, 12.37, 39.4], [3.14, 4.81, 37.49], [-5.97, 11.3, 37.49], [-7.52, 9.13, 37.47], [-10.57, 8.06, 35.52], [-9.03, 10.22, 35.5], [-6.01, 14.52, 35.5], [1.63, 2.66, 33.59], [-5.99, 11.29, 33.58], [3.16, 4.82, 33.58], [-7.52, 9.13, 33.57], [-5.99, 14.51, 31.66], [-9.04, 10.23, 31.66], [-10.57, 8.05, 31.63], [1.62, 2.66, 29.73], [3.19, 4.84, 29.75], [-5.97, 11.27, 29.72], [-7.52, 12.39, 27.87], [-9.06, 10.25, 27.81], [-5.91, 14.46, 27.44], [-4.39, 10.14, 27.8], [-6.19, 10.96, 26.16], [3.23, 4.91, 25.98], [1.71, 2.73, 25.89], [-7.52, 5.9, 46.82], [-6.06, 7.96, 47.21], [-2.88, 12.47, 47.2], [-7.52, 9.14, 45.3], [-9.11, 7.01, 45.15], [-5.93, 4.78, 45.15], [-4.47, 6.98, 45.3], [-2.94, 12.36, 43.32], [-5.99, 8.06, 43.32], [-7.52, 5.9, 43.23], [-1.42, 11.29, 41.36], [-5.99, 4.84, 41.33], [-9.05, 6.96, 41.34], [-10.57, 8.05, 39.42], [-5.99, 8.05, 39.41], [-2.94, 12.37, 39.41], [-7.52, 5.9, 39.4], [-9.06, 6.97, 37.49], [-5.97, 4.83, 37.49], [-1.42, 11.29, 37.47], [-4.47, 10.21, 35.52], [-2.93, 12.38, 35.5], [-6.01, 8.05, 35.5], [-4.47, 13.45, 33.59], [-5.99, 4.82, 33.58], [-9.04, 6.97, 33.58], [-1.42, 11.29, 33.57], [-5.99, 8.04, 31.66], [-2.94, 12.39, 31.66], [-4.47, 10.21, 31.63], [-4.46, 13.44, 29.62], [-9.07, 7.0, 29.65], [-6.03, 4.83, 29.74], [-7.57, 5.97, 27.74], [-3.04, 12.4, 27.59], [-5.83, 7.9, 27.53], [-4.49, 3.74, 27.88], [-6.2, 4.57, 26.11], [-8.87, 7.27, 25.79], [-4.61, 13.07, 25.42], [-1.42, 1.58, 46.82], [0.04, 3.64, 47.21], [3.22, 8.15, 47.2], [-1.42, 4.82, 45.3], [-3.01, 2.7, 45.15], [0.17, 0.47, 45.15], [1.63, 2.66, 45.3], [3.16, 8.05, 43.32], [0.11, 3.74, 43.32], [-1.42, 1.58, 43.23], [4.69, 6.97, 41.36], [0.11, 0.52, 41.33], [-2.94, 2.64, 41.34], [-4.47, 3.74, 39.42], [0.11, 3.74, 39.41], [3.16, 8.05, 39.41], [-1.42, 1.58, 39.4], [-2.96, 2.65, 37.49], [0.13, 0.51, 37.49], [4.69, 6.97, 37.47], [1.64, 5.9, 35.52], [3.18, 8.06, 35.5], [0.09, 3.73, 35.5], [1.63, 9.13, 33.59], [0.11, 0.5, 33.58], [-2.94, 2.66, 33.58], [4.69, 6.97, 33.57], [0.11, 3.72, 31.66], [3.16, 8.07, 31.66], [1.64, 5.9, 31.63], [1.65, 9.13, 29.73], [-2.9, 2.67, 29.75], [0.13, 0.45, 29.64], [-1.4, 1.6, 27.84], [3.24, 8.05, 27.76], [0.09, 3.78, 27.75], [-10.52, 8.03, 27.65], [0.13, 0.62, 25.79], [-2.91, 2.73, 25.99], [1.71, 9.11, 25.88]], "largest_force_eV_per_A": 0.071}, "run_times": ["structure search with the learned potential PET-MAD and D3 (360 atoms): 829 s on 16 vCPUs (AMD EPYC).", "r²SCAN+rVV10 potentials and edges of a bulk crystal in our DFT code, 2 runs (20 to 40 atoms): 9 s each on 16 vCPUs (AMD EPYC).", "HSE06 band edges of a bulk crystal in our DFT code (40 atoms): 116 s on 60 vCPUs (AMD EPYC).", "HSE06 band edges of a bulk crystal in our DFT code (20 atoms): 35 s on 60 vCPUs (AMD EPYC).", "r²SCAN+rVV10 relaxation of a slab in our DFT code, 2 runs (360 atoms): 1,835 to 3,249 s each on 60 vCPUs (Intel Xeon).", "r²SCAN+rVV10 single point of a slab in our DFT code, 2 runs (360 atoms): 739 to 1,515 s each on 60 vCPUs (Intel Xeon).", "r²SCAN+rVV10 relaxation of a slab in our DFT code, 3 runs (160 to 200 atoms): 338 to 499 s each on 16 vCPUs (Intel Xeon).", "r²SCAN+rVV10 single point of a slab in our DFT code, 3 runs (160 to 200 atoms): 246 to 386 s each on 16 vCPUs (Intel Xeon)."]}